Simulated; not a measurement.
{"formula": "Ca3Ir2Cu2Si4", "space_group": "Immm", "property": "Bader charges", "method": {"name": "r²SCAN, with Bader's analysis of the density", "program": "our DFT code", "known_error": "In our tests on over 100 crystals, our DFT code's and VASP's mean charges of an element differed by 0.01 e in the median, and by about 0.3 e at most, in perchlorates, where our DFT code's match a calculation with all the electrons."}, "notes": ["Sites are numbered by element in the order of the structure's list, and are given only where an element's atoms differ by 0.05 e or more.", "A Bader charge is not an oxidation state: in a salt it's usually smaller, and in an alloy it also counts how the atoms share the space.", "Our own script averages the atoms' charges, and gives any maximum of the density on a bond between two like atoms of a non-metal or metalloid to those atoms.", "Electrons between the atoms, as in an electride, count as an atom's unless the density has a maximum there.", "The values leave out spin–orbit coupling."], "values": {"mean_charges_e": {"Ca": 1.41, "Ir": -1.54, "Cu": -0.63, "Si": 0.03}, "charges_of_unlike_sites_e": {"Si1": -0.78, "Si2": 0.83}, "mean_basin_volumes_Å3": {"Ca": 13.3, "Ir": 22.8, "Cu": 20.1, "Si": 18.7}}, "structure": {"cell": {"a": 4.096, "b": 4.124, "c": 23.751}, "sites": [["Ca", "2a", 0, 0, 0], ["Ca", "4j", 0.5, 0, 0.1457], ["Ir", "4i", 0, 0, 0.2493], ["Cu", "4j", 0.5, 0, 0.4024], ["Si", "4i", 0, 0, 0.4506], ["Si", "4j", 0.5, 0, 0.3025]], "relaxed_in": "r²SCAN", "starting_structure": "a guess, made by putting other elements into another crystal's structure, and relaxing or resizing it with learned potentials"}, "ground_state": {"method": "r²SCAN", "program": "our DFT code", "energy_above_hull_meV_per_atom": 0, "magnetic_order": "none"}, "run_times": {"this_property": ["Our DFT code, r²SCAN single point with Bader charges (11 atoms, 480 k-points): 70 s on 4 vCPUs (AMD EPYC)."]}}